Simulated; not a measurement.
{"subject": "Segregation of Ti to the Σ5 (310)[001] symmetric tilt boundary of Al (fcc)", "series": ["Guests at the Σ5 (310)[001] symmetric tilt boundary of Al (fcc), in which the guest changes", "Ti at the grain boundaries of Al (fcc), in which the boundary changes", "Ti at the Σ5 (310)[001] symmetric tilt boundary of fcc metals, in which the host changes"], "method": "Plane-wave PAW r²SCAN, at a cutoff of 360 eV, with no spin–orbit coupling, zero-point energy or entropy. The periodic cell has 176 sites and one guest for every 1.01 nm² of the boundary, 10.2 Å from its images. Its size is fixed, and its second boundary, whose atoms are held, is 14.3 Å away. The learned potential PET-MAD proposed forms at the boundary from 22 starts. r²SCAN relaxed 7 of those forms, mostly the likeliest to be lowest. The perfect crystal, in a cell of 256 sites, was searched likewise. The starts had the guest both on sites and in holes, and an atom that it replaces goes to the perfect crystal. One of the forms at the boundary came instead from our search for this guest's hops. A guest beside a vacancy wasn't tried, and a large one may lie lower there. Relaxations ran to 0.015 eV/Å, looser than the program's default, on 4 k-points with a Gaussian smearing of 0.25 eV. Each energy is a single point on 19 k-points, at a smearing of 0.15 eV, with a search for lower electronic states, extrapolated to no smearing. In those the program solves a few k-points and interpolates to the rest, which isn't its default, and the search's trials take a coarser mesh. The other cells' meshes are about as dense. The other methods are such single points on r²SCAN's lowest structures, scaled to their own volume of Al: PBEsol (330 eV, lengths × 1.0048) and RPBE (330 eV, lengths × 1.0177). Neighbours are an element's atoms up to 1.25 times as far as its nearest. A Bader charge is left out where the program warned that the basins are ill-defined. A segregation energy is a form's energy less that of the guest's lowest form in the perfect crystal, so a negative one means that the boundary binds it. Whether the guest would dissolve or precipitate isn't tested.", "known_errors": "In our tests on 14 cases in metals, twice the area moved the lowest segregation energy by 0.04 eV on average (6% of the mean size, and at most 0.20 eV), and the change in the work of separation by 0.05 eV on average (5% of the mean size, and at most 0.39 eV). Harder searches on other potentials found a form over 0.05 eV lower, in the bulk or at the boundary, in none of 40 random cases, and on the faces in 1 of 40.", "lab_check": "This sort missed its lab check, of segregation energies in metals. Differences between guests' enthalpies in one metal were off by 0.43 eV, or 139% of their measured size. The median of three of our higher-energy boundaries stood for a polycrystal. Ours is the lowest site's energy at 0 K, while a measurement is made hot, and averages over many sites.", "clean_boundary": {"method": "r²SCAN", "crystal": "fcc", "sigma": 5, "disorientation_deg": 36.87, "energy_J_m2": 0.631, "excess_volume_A": 0.43, "work_of_separation_J_m2": 1.7, "roomiest_hole_radius_A": 2.3, "roomiest_hole_radius_in_the_bulk_A": 2.0, "repeat_in_coincidence_cells": 1, "found_by": "A search of 11,416 trials on interatomic potentials, ranked by the learned PET-MAD, varied the grains' slide, the boundary's number of atoms and its repeat, at the crystal's composition. r²SCAN relaxed the lowest candidates, and this is the lowest of those that ended soundly, or the simplest that ties with it."}, "doubts": ["Some of these results are doubtful; see the notes after them."], "in_the_perfect_crystal": [{"form": "in place of Al", "r²SCAN": {"site_without_the_guest": {"neighbours": "12 Al at a mean 2.82 Å", "Voronoi_volume_A3": 15.9}, "guest_to_neighbours_A": {"Al": [2.8, 2.8, 2.8, 2.8, 2.8, 2.8, 2.8, 2.8, 2.8, 2.8, 2.81, 2.81]}, "guest_Voronoi_volume_A3": 15.6, "largest_move_of_the_host_A": 0.03, "guest_Bader_charge_e": 0.91}}], "at_the_boundary": [{"form": "in place of Al, 4.3 Å from the plane", "such_places_per_nm2": 7.93, "r²SCAN": {"site_without_the_guest": {"neighbours": "12 Al at a mean 2.83 Å", "Voronoi_volume_A3": 16.0}, "guest_to_neighbours_A": {"Al": [2.78, 2.79, 2.79, 2.79, 2.8, 2.8, 2.8, 2.8, 2.81, 2.81, 2.81, 2.82]}, "guest_Voronoi_volume_A3": 15.5, "largest_move_of_the_host_A": 0.21, "guest_Bader_charge_e": 0.91, "segregation_energy_eV": -0.12}}, {"form": "in place of Al, 3.0 Å from the plane", "such_places_per_nm2": 7.93, "r²SCAN": {"site_without_the_guest": {"neighbours": "12 Al at a mean 2.85 Å", "Voronoi_volume_A3": 16.3}, "guest_to_neighbours_A": {"Al": [2.73, 2.74, 2.79, 2.8, 2.8, 2.8, 2.81, 2.81, 2.82, 2.82, 2.83, 2.95]}, "guest_Voronoi_volume_A3": 15.7, "largest_move_of_the_host_A": 0.31, "guest_Bader_charge_e": 0.91, "segregation_energy_eV": 0.02}}, {"form": "in place of Al, 3.7 Å from the plane (the tightest site)", "such_places_per_nm2": 7.93, "r²SCAN": {"site_without_the_guest": {"neighbours": "12 Al at a mean 2.82 Å", "Voronoi_volume_A3": 15.9}, "guest_to_neighbours_A": {"Al": [2.74, 2.79, 2.8, 2.8, 2.8, 2.8, 2.81, 2.81, 2.82, 2.82, 2.83, 2.84]}, "guest_Voronoi_volume_A3": 15.6, "largest_move_of_the_host_A": 0.07, "segregation_energy_eV": 0.08}}, {"form": "in place of Al, 2.4 Å from the plane", "such_places_per_nm2": 7.93, "r²SCAN": {"site_without_the_guest": {"neighbours": "12 Al at a mean 2.87 Å", "Voronoi_volume_A3": 16.6}, "guest_to_neighbours_A": {"Al": [2.73, 2.74, 2.78, 2.78, 2.8, 2.8, 2.81, 2.82, 2.83, 2.83, 2.97, 2.97]}, "guest_Voronoi_volume_A3": 15.8, "largest_move_of_the_host_A": 0.27, "guest_Bader_charge_e": 0.91, "segregation_energy_eV": 0.11}}, {"form": "in place of Al, on the plane (the roomiest site)", "such_places_per_nm2": 3.96, "r²SCAN": {"site_without_the_guest": {"neighbours": "14 Al at a mean 3.08 Å", "Voronoi_volume_A3": 19.9}, "guest_to_neighbours_A": {"Al": [2.81, 2.81, 2.98, 2.99, 3.03, 3.04, 3.04, 3.04, 3.09, 3.1, 3.11, 3.12, 3.24, 3.26]}, "guest_Voronoi_volume_A3": 19.4, "largest_move_of_the_host_A": 0.07, "segregation_energy_eV": 0.2}}, {"form": "in place of Al, 1.8 Å from the plane", "such_places_per_nm2": 7.93, "r²SCAN": {"site_without_the_guest": {"neighbours": "11 Al at a mean 2.84 Å", "Voronoi_volume_A3": 17.2}, "guest_to_neighbours_A": {"Al": [2.74, 2.74, 2.8, 2.8, 2.83, 2.83, 2.83, 2.85, 2.86, 2.86, 2.92, 3.37]}, "guest_Voronoi_volume_A3": 16.8, "largest_move_of_the_host_A": 0.21, "guest_Bader_charge_e": 0.93, "segregation_energy_eV": 0.35}}], "lowest_form": {"segregation_energy_eV": {"r²SCAN": -0.12, "PBEsol": -0.08, "RPBE": -0.09}, "agreement": "The methods agree on the sign. In r²SCAN, PBEsol and RPBE the boundary binds the guest. They span 0.04 eV, or 33% of the largest."}, "cohesion": {"method": "The cell is parted at the weakest cut that was found for the clean boundary (others may be as weak) by 13 Å of vacuum, with a dipole correction, and relaxed. The change in the work of separation is the guest's energy on the faces less that in its lowest form at the boundary (Rice and Wang's measure), so a positive one strengthens it and a negative one embrittles it. This is ideal brittle parting, with no plasticity, and it matters only as far as the guest gathers there. r²SCAN relaxed 3 of the potential's forms on the faces.", "lab_check": "This sort passed its lab check, of the sign of a guest's effect on cohesion in metals. Most of those measurements are loose, and the size of the change is unchecked.", "with_the_guest_in_its_lowest_form_on_or_just_under_either_face": {"form": "in place of Al, 3.0 Å beneath the outermost plane of a face", "r²SCAN": {"site_without_the_guest": {"neighbours": "12 Al at a mean 2.83 Å", "Voronoi_volume_A3": 16.1}, "guest_to_neighbours_A": {"Al": [2.75, 2.79, 2.79, 2.8, 2.8, 2.8, 2.83, 2.83, 2.84, 2.84, 2.85, 2.85]}, "guest_Voronoi_volume_A3": 15.8, "largest_move_of_the_host_A": 0.14, "guest_Bader_charge_e": 0.91, "change_in_work_function_eV": -0.01, "segregation_energy_eV": -0.03}, "change_in_work_of_separation_eV_per_guest": {"r²SCAN": 0.09, "PBEsol": 0.14, "RPBE": 0.15}, "at_this_coverage": {"r²SCAN": {"J_m2": 0.01, "percent_of_the_clean_work": 0.8}}, "agreement": "The methods agree on the sign. In r²SCAN, PBEsol and RPBE it raises the work of separation of the boundary. They span 0.06 eV, or 40% of the largest."}, "with_the_guest_left_where_that_cut_finds_it": "the same form"}, "structure": {"about": "The lowest form at the boundary, relaxed in r²SCAN, in Å, from the guest outwards. The boundary is normal to z.", "cell": [[7.989, 6.316, 0.0], [-7.989, 6.316, 0.0], [0.0, 0.0, 28.652]], "atoms": "Ti 0.00 0.00 0.00; Al 0.00 2.46 1.29; Al 0.00 -1.25 2.49; Al -1.98 -1.88 0.60; Al 1.98 -1.88 0.60; Al -0.01 1.25 -2.50; Al 1.98 1.87 -0.62; Al 0.00 -2.51 -1.25; Al -1.99 1.87 -0.62; Al 1.99 -0.63 -1.88; Al -1.99 -0.63 -1.88; Al -1.97 0.62 1.91; Al 1.98 0.61 1.91; Al 0.00 3.80 -1.26; Al -0.01 -1.27 -3.81; Al -4.02 -0.01 0.03; Al 4.02 -0.01 0.03; Al 0.00 -3.84 1.30; Al 0.00 1.37 4.53; Al -2.01 3.07 3.06; Al 2.02 3.07 3.07; Al -1.99 -0.69 4.32; Al 1.99 -0.69 4.32; Al 1.99 -3.22 3.05; Al -1.99 -3.22 3.05; Al 1.98 4.41 0.60; Al -3.99 2.48 1.29; Al -1.98 4.41 0.60; Al 4.00 2.47 1.29; Al 3.99 1.27 -2.50; Al -1.98 -4.42 -0.62; Al 1.99 -3.14 -3.16; Al 1.99 0.64 -4.41; Al -2.00 -3.14 -3.16; Al 3.99 -2.53 -1.25; Al 1.99 3.16 -3.15; Al 1.98 -4.42 -0.62; Al -1.99 3.16 -3.15; Al -4.00 1.27 -2.50; Al -3.99 -2.52 -1.25; Al -4.00 -1.27 2.51; Al -2.00 0.64 -4.41; Al 4.00 -1.27 2.51; Al 0.01 5.01 2.54; Al -0.01 -5.03 -2.52; Al 3.99 -1.25 -3.78; Al -4.00 -1.26 -3.78; Al -0.01 2.54 -5.05; Al -4.01 1.36 4.53; Al 4.01 1.36 4.54; Al 0.00 -1.21 6.16; Al -0.01 0.00 -6.28; Al 0.00 6.31 0.03; Al -0.01 -3.78 -5.06; Al 6.00 -0.62 -1.89; Al -6.00 -0.62 -1.89; Al -0.01 5.07 -3.79; Al 1.99 -1.89 -5.71; Al -2.01 -1.89 -5.71; Al -6.01 0.62 1.95; Al 6.02 0.62 1.95; Al 0.00 -4.99 4.42; Al 1.98 -3.14 5.63; Al -1.98 -3.14 5.63; Al -2.00 3.17 5.64; Al 2.00 3.17 5.64; Al 3.98 2.54 -5.03; Al -4.00 2.54 -5.04; Al -2.00 0.67 6.72; Al 1.99 0.67 6.72; Al -5.98 -0.72 4.32; Al 5.98 -0.71 4.32; Al 3.98 -1.21 6.14; Al -3.99 -1.22 6.14; Al 3.98 0.00 -6.27; Al -4.00 0.00 -6.27; Al 5.98 0.65 -4.42; Al -6.00 0.65 -4.42; Al 1.99 1.93 -6.95; Al 1.99 4.43 -5.69; Al -2.01 1.93 -6.95; Al -2.01 4.43 -5.70; Al 0.00 2.54 7.39; Al 0.00 5.10 6.14; Al -0.01 -2.52 -7.63; Al 0.00 -3.78 7.38; Al 1.98 -0.62 -8.20; Al 1.99 -4.38 -6.96; Al -2.02 -4.39 -6.95; Al -2.01 -0.62 -8.20; Al -0.01 3.80 -7.62; Al 2.00 -1.85 8.07; Al -2.00 -1.85 8.07; Al 0.00 0.03 8.65; Al -4.00 2.54 7.38; Al 4.00 2.54 7.38; Al -0.02 1.32 -8.71; Al 3.98 -2.52 -7.62; Al -4.01 -2.52 -7.61; Al -5.99 0.67 6.71; Al 5.99 0.67 6.71; Al 2.00 4.47 8.07; Al -2.00 4.47 8.07; Al 3.99 0.03 8.64; Al -4.00 0.03 8.64; Al 3.98 1.32 -8.71; Al -4.01 1.32 -8.71; Al 1.99 1.92 9.28; Al -2.00 1.92 9.28; Al -0.02 -4.99 -8.71; Al -0.02 -1.16 -9.99; Al 7.98 0.00 -6.27; Al 5.98 -0.62 -8.20; Al -6.01 -0.62 -8.20; Al 0.00 -2.50 9.92; Al 1.99 -4.40 9.28; Al -2.00 -4.40 9.28; Al 0.00 3.81 9.92; Al 1.98 3.10 -9.99; Al -2.01 3.10 -9.99; Al 1.98 -3.21 -9.99; Al 0.00 -6.28 8.64; Al -2.01 -3.21 -9.99; Al 1.99 -0.60 10.56; Al -2.00 -0.60 10.56; Al 3.98 -1.16 -9.99; Al -4.01 -1.16 -9.99; Al 3.99 -2.50 9.92; Al -4.00 -2.50 9.92; Al -0.02 5.16 -9.99; Al -0.01 1.30 11.18; Al -0.02 1.32 -11.28; Al 3.99 1.30 11.18; Al -4.00 1.30 11.18; Al 1.98 -0.62 -11.79; Al -2.01 -0.62 -11.79; Al 3.98 1.32 -11.28; Al -4.01 1.32 -11.28; Al 5.98 -0.60 10.56; Al -6.00 -0.60 10.56; Al -0.01 -5.02 11.18; Al -0.02 -4.99 -11.28; Al 1.99 -3.13 11.83; Al -2.01 -3.13 11.83; Al 1.99 3.19 11.83; Al -2.01 3.19 11.83; Al -0.01 -1.23 12.45; Al -0.01 -2.51 -12.37; Al -0.02 3.80 -12.37; Al 3.98 -1.23 12.45; Al -4.00 -1.23 12.45; Al 5.98 -0.62 -11.79; Al 3.98 -2.51 -12.37; Al -4.01 -2.51 -12.37; Al -6.01 -0.62 -11.79; Al 1.99 0.67 13.09; Al -2.01 0.67 13.09; Al 1.99 1.95 -13.03; Al -2.01 1.95 -13.03; Al -0.01 5.08 12.45; Al -0.01 0.01 -13.72; Al 1.98 -4.37 -13.03; Al -2.01 -4.37 -13.03; Al -0.01 2.56 13.72; Al -0.01 -3.75 13.71; Al 3.98 0.01 -13.71; Al -4.01 0.01 -13.71; Al 5.98 0.67 13.08; Al -6.00 0.67 13.08; Al 3.98 2.56 13.72; Al -4.01 2.56 13.72; Al 1.98 -1.87 -14.29; Al -2.01 -1.87 -14.29; Al -0.01 -6.30 -13.72; Al 1.99 4.45 -14.29; Al -2.01 4.45 -14.29"}, "notes_on_the_results": {"doubts": ["In our tests transition metals in aluminium still felt their images in cells of this size, so the values may be off by about 0.1 eV, which can be all of a weak binding."]}, "run_times": ["relaxations with the learned potential PET-MAD, which propose the guest's sites, 3 runs (176 to 256 atoms): 118 to 453 s each on 16 vCPUs (AMD EPYC, Intel Xeon).", "r²SCAN relaxation, 19 runs (176 to 257 atoms): 46 to 487 s each on 8 vCPUs (AMD EPYC, Intel Xeon).", "r²SCAN single point, with a search for lower electronic states, in the DFT code (256 atoms): 18 s on one H200.", "r²SCAN single point, with a search for lower electronic states, in the DFT code (256 atoms): 140 s on 32 vCPUs (AMD EPYC).", "PBEsol stresses of the perfect crystal, for its lattice, in the DFT code (1 atoms): 4 s on 16 vCPUs (AMD EPYC).", "PBEsol single point, with a search for lower electronic states, in the DFT code, 6 runs (176 to 256 atoms): 14 to 24 s each on one H100.", "RPBE stresses of the perfect crystal, for its lattice, in the DFT code (1 atoms): 4 s on 16 vCPUs (AMD EPYC).", "RPBE single point, with a search for lower electronic states, in the DFT code, 6 runs (176 to 256 atoms): 14 to 29 s each on one H100.", "r²SCAN single point, with a search for lower electronic states, in the DFT code, 6 runs (176 atoms): 276 to 790 s each on 16 vCPUs (AMD EPYC, Intel Xeon).", "r²SCAN single point, with a search for lower electronic states, in the DFT code, 4 runs (176 atoms): 23 to 35 s each on one H100."]}